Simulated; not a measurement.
{"material": "P6₃/mmc Ta₄AlC₃(0001) on Cmcm BaPdS₂(110)", "family": "metals on semiconductors and insulators", "design": {"substrate": "BaPdS2", "film": "Ta4AlC3", "fit": 1}, "method": "One abrupt interface between two stoichiometric slabs in vacuum, at 0 K, with the film strained to the substrate. Indices are on the axes of each space group's standard setting. Each crystal was relaxed beforehand in r²SCAN+rVV10 in VASP. The learned potential PET-MAD ranked its faces and endings, and with D3 chose the arrangement, and but for magnetic metals and some other magnets set the film's thinning and inner displacements and each slab's far face, which DFT holds as they are. r²SCAN+rVV10 in our DFT code (PAW, 480 eV, dipole correction) relaxed up to 6 Å on each side of the interface, and the same atoms of each slab alone, for up to three pairs of endings. The values are those of the pair with the highest work of separation less the cost of its two cuts, which is the potential's less what the bare slabs gain in DFT. Band edges are those of the unstrained bulk crystals in HSE06, plus any spin–orbit shift from r²SCAN in VASP, lined up by the atoms' potentials in each slab's middle, and followed to the interface along any field there.", "check_against_measurements": {"summary": "The barriers were compared with published measurements on 249 pairs, whatever face was measured and with a pair's two barriers related by its measured gap, and were 0.45 eV off for electrons and 0.53 for holes (root mean square), with the largest misses on wide gaps. Their differences between two substrates under one metal beat predicting none, though for electrons only narrowly without the gaps of over 5 eV, but those between two metals on one substrate didn't: they were 0.44 eV off against 0.38, though 70% of those measured at 0.2 eV or more had the right sign. The works were compared with those of 62 pairs, mostly from liquid drops on ceramics or glass and then raised by 28% (the median by which the solid metals' calculated surface energies exceed their liquids' measured surface tensions), and were 0.76 J/m² too high on average, most of all on nitrides, SiC and diamond, and their differences were worse than predicting none (1.04 against 0.54 J/m²). The dipole is unchecked. Where two metals' barriers were calculated to differ by 0.65 eV or more, the measured difference was typically a third of that, so a ranking of metals is the calculation's, and may not hold in real contacts. The 25 electron barriers that were calculated at 0.6 eV or less, with 1.5 eV or more for holes, were 0.5 eV too low on average. About a fifth of the library was added after this comparison: most of its magnets, ordered alloys and semimetals, every crystal of over 24 atoms, and those with Pr, Nd or a noble gas. Eleven electron barriers with those metals, seven of them Cr's, were then 0.77 eV off, or 0.43 without Cr on BN, which was 2.2 eV too low. Three more were stopped unfinished.", "properties": {"electron barrier": {"bar": "missed, with an error in a change of substrate of 0.63 eV, against a bar of 0.40 and 1.31 for predicting no change", "least_change_taken_as_resolved": "0.65 eV"}, "hole barrier": {"bar": "missed, with an error in a change of substrate of 0.80 eV, against a bar of 0.40 and 1.71 for predicting no change", "least_change_taken_as_resolved": "0.8 eV"}}, "failed": {"a barrier's change between two metals on one substrate": "an error of 0.44 eV, against a bar of 0.40 and 0.38 for predicting no change", "work of separation": "an error in a change of 1.04 J/m², against a bar of 0.45 and 0.54 for predicting no change"}}, "known_limit": "Against measurements of liquid metals on crystals with a gap, this method's works of separation did worse than predicting no change. They are those of ideal, clean faces, and can be many times the measured ones, above all on diamond, SiC and nitrides.", "warnings": ["Nothing tests how far the two crystals would react in time, or whether this interface could be grown. Other faces, endings or oxygen contents can give very different values."], "caution": "Some of these results are doubtful; see the notes after them.", "substrate": {"formula": "BaPdS2", "space_group": "Cmcm", "lattice_lengths_A": [6.777, 10.667, 5.605], "face": "(110)", "cells_in_the_ending": 1, "outer_planes_before_relaxing": "BaS, S at 1.2 Å, Pd₂ at 2.0 Å, S at 2.8 Å", "on_the_relaxed_bare_face": "each element's outermost atom lies at a depth of 0.0 Å for S, 0.2 Å for Ba and 1.9 Å for Pd", "hse06_gap_eV": 1.2, "r2scan_rvv10_gap_without_spin_orbit_coupling_eV": 0.33, "spin_orbit_coupling_included": true, "bare_ionisation_energy_eV": 4.14, "bare_electron_affinity_eV": 2.94}, "film": {"formula": "Ta4AlC3", "space_group": "P6_3/mmc", "lattice_lengths_A": [3.118, 3.118, 24.13], "face": "(0001)", "cells_in_the_ending": 1, "outer_planes_before_relaxing": "Al, Ta at 2.2 Å", "on_the_relaxed_bare_face": "each element's outermost atom lies at a depth of 0.0 Å for Al, 2.2 Å for Ta and 3.4 Å for C", "note": "The lattice lengths are the unstrained crystal's, and the bare levels the strained film's.", "bare_work_function_eV": 4.36}, "fit": "4 cells of Ta₄AlC₃(0001) on 1 of BaPdS₂(110), with [1-100] along [001], in 35.4 Å² and 64 atoms; the film is strained by +3.8% and +1.3% in the plane and −2.1% along its normal", "values": {"electron_barrier_eV": 0.35, "hole_barrier_eV": 0.86, "work_of_separation_J_per_m2": 2.74, "shortest_distance_across_A": 2.27, "interface_dipole_eV": 1.08}, "standard_errors": {}, "definitions": {"electron_barrier_eV": "The substrate's conduction edge less the Fermi level.", "hole_barrier_eV": "The Fermi level less the substrate's valence edge.", "work_of_separation_J_per_m2": "The energy to part the interface into two relaxed slabs, with the film still strained.", "shortest_distance_across_A": "The shortest distance between an atom of the substrate and one of the film.", "interface_dipole_eV": "How far joining raises the film's levels against the substrate's, from where a common vacuum level puts them."}, "search": ["the learned potential PET-MAD, with D3's dispersion, relaxed 32 placings of 2 pairs of endings, and has a work of separation of 2.50 J/m² for this one", "BaPdS₂ ends, before relaxing and in one cell of its face, in BaS, S at 1.2 Å, Pd₂ at 2.0 Å, S at 2.8 Å", "Ta₄AlC₃ ends, before relaxing and in one cell of its face, in Al, Ta at 2.2 Å"], "other_endings": ["in the same DFT with Ta₄AlC₃ ending in Ta, C at 1.2 Å, Ta at 2.5 Å, which ranks 0.28 J/m² behind: electron barrier −0.01 eV, hole barrier 1.22 eV, dipole +2.01 eV and work of separation 2.45 J/m², with a bare work function of 4.93 eV for Ta₄AlC₃ and Ta–S nearest across (its joined cell's furthest atom, of Ba, moved 2.26 Å; less sure, for charge in r²SCAN's own bands, a negative barrier, a rearranged joined cell and the start of a reaction or of mixing)"], "bonding": "shortest distance across 2.27 Å (Al–S, the film's atom first); contacts within 1.17 times their covalent radii and 0.7 Å of both atoms' shortest: Al–S 11.3 per nm² at 2.27–2.28 Å, Al–Pd 16.9 per nm² at 2.40–2.65 Å, Ta–S 2.8 per nm² at 2.68 Å", "structure": {"cell_A": [[5.605, 0.0, 0.0], [0.0, 6.319, 0.0], [0.0, 0.0, 46.08]], "symbols": "Ba S S Pd Pd S S Ba Ba S S Pd Pd S S Ba Ba S S Pd Pd S S Ba Ba S S Pd Pd S S Ba Ta C Ta C Ta C Ta Al Ta C Ta C Ta C Ta Al Ta C Ta C Ta C Ta Al Ta C Ta C Ta C Ta Al", "substrate_atoms": 32, "positions_from_the_learned_potential_A": [[4.21, 1.13, 7.06], [4.2, 4.35, 6.85], [1.4, 6.27, 7.89], [2.8, 4.51, 8.73], [0.01, 4.5, 8.73], [4.21, 2.8, 9.6], [1.4, 4.59, 10.68], [1.4, 1.38, 10.79], [4.2, 4.12, 12.49], [4.2, 0.94, 12.58], [1.4, 2.68, 13.68], [2.8, 0.95, 14.49], [0.0, 0.95, 14.49], [4.2, 5.54, 15.3], [1.4, 0.96, 16.4], [1.4, 4.1, 16.49], [4.2, 0.49, 18.21], [4.2, 3.63, 18.3], [1.4, 5.36, 19.4], [2.8, 3.63, 20.21], [0.0, 3.63, 20.21], [4.2, 1.9, 21.02], [1.4, 3.64, 22.12], [1.4, 0.46, 22.21], [4.26, 3.29, 24.0], [4.18, 0.08, 24.08], [1.44, 3.37, 25.82], [2.72, 2.7, 27.81], [0.06, 3.49, 28.02], [4.63, 1.29, 27.4], [2.73, 5.5, 29.06], [1.7, 0.1, 26.14], [2.81, 2.27, 39.23], [3.74, 3.85, 38.07], [4.68, 2.26, 36.81], [2.83, 2.26, 35.51], [3.77, 3.85, 34.22], [4.72, 2.25, 32.99], [2.87, 2.27, 31.86], [3.92, 3.67, 29.73], [2.81, 5.43, 39.23], [3.74, 0.69, 38.07], [4.68, 5.42, 36.81], [2.83, 5.42, 35.51], [3.77, 0.67, 34.22], [4.69, 5.43, 32.95], [2.82, 5.43, 31.74], [4.02, 1.0, 29.59], [0.0, 3.85, 39.23], [0.94, 5.43, 38.07], [1.88, 3.84, 36.81], [0.02, 3.84, 35.51], [0.96, 5.42, 34.22], [1.92, 3.86, 32.97], [0.05, 3.83, 31.86], [0.52, 5.39, 29.65], [0.0, 0.69, 39.23], [0.94, 2.27, 38.07], [1.88, 0.68, 36.81], [0.02, 0.68, 35.51], [0.99, 2.26, 34.23], [1.9, 0.67, 32.95], [0.04, 0.69, 31.8], [1.16, 2.17, 29.73]], "relaxed_positions_A": [[4.21, 1.13, 7.06], [4.2, 4.35, 6.85], [1.4, 6.27, 7.89], [2.8, 4.51, 8.73], [0.01, 4.5, 8.73], [4.21, 2.8, 9.6], [1.4, 4.59, 10.68], [1.4, 1.38, 10.79], [4.2, 4.12, 12.49], [4.2, 0.94, 12.58], [1.4, 2.68, 13.68], [2.8, 0.95, 14.49], [0.0, 0.95, 14.49], [4.2, 5.54, 15.3], [1.4, 0.96, 16.4], [1.4, 4.1, 16.49], [4.2, 0.49, 18.21], [4.2, 3.63, 18.3], [1.4, 5.36, 19.4], [2.8, 3.63, 20.21], [0.0, 3.63, 20.21], [4.2, 1.9, 21.02], [1.4, 3.64, 22.12], [1.4, 0.46, 22.21], [4.29, 3.25, 23.98], [4.25, 0.03, 24.1], [1.51, 3.29, 25.81], [2.73, 2.64, 27.88], [0.03, 3.51, 27.93], [4.7, 1.25, 27.38], [2.7, 5.55, 29.09], [1.74, 0.01, 26.09], [2.74, 2.31, 39.3], [3.68, 3.89, 38.15], [4.62, 2.31, 36.89], [2.76, 2.3, 35.59], [3.69, 3.89, 34.29], [4.64, 2.29, 33.05], [2.79, 2.31, 31.86], [3.92, 3.72, 29.7], [2.74, 5.47, 39.3], [3.68, 0.73, 38.15], [4.62, 5.46, 36.89], [2.76, 5.46, 35.59], [3.71, 0.72, 34.28], [4.61, 5.47, 33.02], [2.75, 5.47, 31.77], [4.02, 1.03, 29.54], [-0.06, 3.89, 39.3], [0.88, 5.47, 38.15], [1.82, 3.89, 36.89], [-0.04, 3.88, 35.59], [0.91, 5.46, 34.28], [1.87, 3.9, 33.03], [-0.03, 3.88, 31.92], [0.5, 5.36, 29.64], [-0.06, 0.73, 39.3], [0.88, 2.31, 38.15], [1.82, 0.73, 36.89], [-0.04, 0.72, 35.59], [0.9, 2.3, 34.29], [1.85, 0.71, 33.02], [-0.03, 0.73, 31.83], [1.06, 2.29, 29.72]], "largest_force_eV_per_A": 0.036}, "notes_on_the_results": {"warnings": ["The joined cell has rearranged, moving an atom of S in BaPdS₂ by 5.8 Å, and another search could end elsewhere.", "The crystals have begun to react or mix, and the values include that. These atoms have lost at least half of their shortest bonds to their own crystal, and are bonded to the other: 2 Pd of BaPdS₂ (from S to Al) and 1 S of BaPdS₂ (from Pd to Al)."]}, "run_times": ["structure search with the learned potential PET-MAD and D3 (64 atoms): 130 s on 16 vCPUs (AMD EPYC).", "r²SCAN+rVV10 potentials and edges of a bulk crystal in our DFT code (8 atoms): 9 s on 16 vCPUs (Intel Xeon).", "HSE06 band edges of a bulk crystal in our DFT code (8 atoms): 12 s on 16 vCPUs (AMD EPYC).", "r²SCAN+rVV10 relaxation of a slab in our DFT code, 5 runs (32 to 64 atoms): 70 to 604 s each on 16 vCPUs (Intel Xeon).", "r²SCAN+rVV10 single point of a slab in our DFT code, 5 runs (32 to 64 atoms): 36 to 326 s each on 16 vCPUs (Intel Xeon)."]}